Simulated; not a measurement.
{"formula": "CePa9O20", "space_group": "P-1", "property": "orbital make-up of the electronic states", "method": {"name": "r²SCAN, with Löwdin's projections of the states", "program": "our DFT code", "known_error": "In our tests on 61 crystals, our DFT code and VASP agreed within 0.05 eV on a centre and 1 point on a share nine times in ten, but another choice of orbitals often changes a share by 10 to 60% of itself, and typically moves a centre by 0.1 eV, or by 0.3 for an early metal's d and 0.7 for a metal's p."}, "notes": ["Our DFT code projects the states on free atoms' orbitals, made orthogonal by Löwdin's method, and our own script averages over energy, so counts and shares are approximate.", "A shell's centre is the mean energy of the middle 80% of its filled states, over all its element's atoms, and its marks are the means around their 10% and 90% points. Its count includes its share of the bonds, so a formally empty shell has one too.", "What a shell has below the lowest energy that is counted, as in the 2s bands of N, O and F, is left out, so its count can be short.", "Energies are from the Fermi level, and states are counted down to −12 eV. A shell may have gaps between its marks, so its centre is a mean and needn't be a level. Weight in a distant band can pull a mark far out, and the centre too.", "In reality the 5f states of Pa are much changed by spin–orbit coupling and by correlation, which are left out, so their figures are only a rough guide.", "Densities of states are of both spins, and are converged to about 5%, except beside narrow peaks and in dips. Those at the Fermi level are averaged over about 0.1 eV, so beside a steep edge they take in its tail.", "The rest of the states lies in shells that aren't named, such as most elements' outer s, or in no orbital, as between the atoms. Most metals' empty p shells aren't projected on, so their neighbours' counts and shares take in part of that weight.", "The d shells of Ce and Pa are wide enough to take in part of the neighbours' states, so their weight in the filled states and at the Fermi level can be too high.", "These states are calculated without spin–orbit coupling, which would split Ce 4f.", "The remaining notes are on the crystal's structure and ground state.", "Few compounds of Pa have been made, so a missing competing phase is likelier than usual.", "r²SCAN leaves the 4f electron of trivalent Ce at the Fermi level, which can make an insulator a metal. A partly filled 4f shell has several states in r²SCAN, and a calculation can end in one that is up to 0.1 eV per atom above the lowest.", "A partly filled 5f shell has several states in r²SCAN, and a calculation can end in one that is up to 0.1 eV per atom above the lowest, with another gap and another ranking of the magnetic orders.", "r²SCAN can give a metal moments that are too large, or that the real one lacks, and can choose the wrong order."], "caution": "The crystal's structure or ground state is in some doubt; see the notes after the results.", "structure": {"cell": {"a": 6.713, "b": 7.762, "c": 8.675, "alpha": 103.13, "beta": 97.47, "gamma": 106.71}, "sites": [["Ce", "1a", 0, 0, 0], ["Pa", "1c", 0, 0.5, 0], ["Pa", "2i", 0.2004, 0.3996, 0.3995], ["Pa", "2i", 0.2004, 0.9006, 0.4004], ["Pa", "2i", 0.3994, 0.3, 0.801], ["Pa", "2i", 0.4, 0.8003, 0.8003], ["O", "2i", 0.051, 0.2349, 0.8456], ["O", "2i", 0.0528, 0.7124, 0.8428], ["O", "2i", 0.1472, 0.1739, 0.5501], ["O", "2i", 0.1512, 0.6749, 0.5438], ["O", "2i", 0.2578, 0.6265, 0.2487], ["O", "2i", 0.2598, 0.1294, 0.2593], ["O", "2i", 0.3531, 0.5745, 0.9504], ["O", "2i", 0.36, 0.0791, 0.9457], ["O", "2i", 0.4476, 0.0266, 0.6476], ["O", "2i", 0.4445, 0.5202, 0.6494]], "relaxed_in": "r²SCAN", "starting_structure": "a guess, made by putting other elements into another crystal's structure, and relaxing or resizing it with learned potentials"}, "values": {"filled_shells": {"Ce 5d": {"electrons_per_atom": 1.2, "centre_eV": -6.43, "lower_mark_eV": -7.6, "upper_mark_eV": -4.3}, "Ce 4f": {"electrons_per_atom": 1.2, "centre_eV": -1.09, "lower_mark_eV": -5.3, "upper_mark_eV": -0.3}, "Pa 6d": {"electrons_per_atom": 1.4, "centre_eV": -6.97, "lower_mark_eV": -8.0, "upper_mark_eV": -5.1}, "Pa 5f": {"electrons_per_atom": 1.7, "centre_eV": -3.07, "lower_mark_eV": -6.6, "upper_mark_eV": -0.2}, "O 2p": {"electrons_per_atom": 4.6, "centre_eV": -6.03, "lower_mark_eV": -7.6, "upper_mark_eV": -4.7}}, "states_at_the_fermi_level_per_eV_per_atom": 0.16, "mean_states_per_eV_per_atom_in_ranges_from_the_fermi_level": {"−1.5 to 0 eV": 0.2, "−0.3 to 0 eV": 0.37, "0 to 0.3 eV": 0.64, "0 to 1.5 eV": 2.03}, "shares_at_the_fermi_level_percent": {"Pa 5f": 86, "Pa 6d": 5, "O 2p": 4, "Ce 4f": 3, "Ce 5d": 1, "the rest": 1}, "states_at_the_fermi_level_per_eV_per_atom_of_its_element": {"Ce 5d": 0.044, "Ce 4f": 0.16, "Pa 6d": 0.027, "Pa 5f": 0.46, "O 2p": 0.01}}, "ground_state": {"method": "r²SCAN", "program": "our DFT code", "energy_above_hull_meV_per_atom": 0, "magnetic_order": "ferrimagnetic", "kind_of_order_is_decided_in_this_method": false}, "notes_on_the_results": {"notes": ["Within 1.5 eV of the Fermi level the density of states, per eV and atom and averaged over about 0.1 eV, is highest (3.14) at +1.40 eV. Unaveraged, it is under 0.002, as in a gap or a very light band, from about −4.32 to −0.68 eV.", "The remaining notes are on the crystal's structure and ground state.", "The ground state's moments on protactinium are the spins alone, without the orbital moments that spin–orbit coupling brings. The real moments on protactinium, and their order, may be quite different, or they may vanish.", "The magnetic order is undecided, since the lowest states are too close to rank with confidence.", "In its magnetic order, a distortion shifts atoms by up to 0.02 Å, which is averaged out in the structure that is given.", "r²SCAN puts the filled 5f levels of protactinium too high and the empty ones too low, which can close a gap, and then makes its magnetic order unreliable. Such salts are usually insulators, so the real crystal may well have a gap.", "Spin–orbit coupling takes the ground state's density of states at the Fermi level from 0.16 to 0.93 per eV per atom. So large a change may come from a sharp peak, and is then unreliable."]}, "run_times": {"this_property": ["Our DFT code, r²SCAN single point with density of states, with its SCF unconverged (30 atoms, 150 k-points, 792-point k-mesh for the density of states, spin-polarised): 15 min on 16 vCPUs (AMD EPYC).", "Our DFT code, r²SCAN single point with density of states, with its SCF unconverged (30 atoms, 504 k-points, 792-point k-mesh for the density of states, spin-polarised): 61 min on 32 vCPUs (Intel Xeon).", "Our DFT code, r²SCAN single point with density of states, 2 runs (30 atoms, 792-point k-mesh for the density of states, spin-polarised): 54 min (150 k-points) and 2.5 h (504 k-points) on 32 vCPUs (Intel Xeon).", "Our DFT code, r²SCAN single point with density of states, out of memory (30 atoms, 504 k-points, 792-point k-mesh for the density of states, spin-polarised): 7 s on 32 vCPUs (Intel Xeon).", "Together these used 145 vCPU-hours."]}}